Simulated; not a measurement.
{"material": "amorphous Ge₂₃Si₁₃Te₄₂.₂Se₂₁.₈", "family": "chalcogenide glasses", "design": {"Ge": 23, "As": 0, "Sb": 0, "Si": 13, "Ga": 0, "chalcogens": {"Te": 66, "Se": 34}}, "nominal_atomic_percent": {"Ge": 23, "Si": 13, "Te": 42.24, "Se": 21.76}, "method": "One small cell of this glass, which a learned potential quenched from the melt. r²SCAN-D3 in the DFT code relaxed the atoms without spin, in a cell whose volume the potential had set, and HSE06 was run on the result. A gap lies between a cell's highest filled and lowest empty levels at Γ. The gap without tail states leaves about four orbitals per hundred atoms out of each band. The formation energy is from the elements' crystals, with no correction. The quench is many orders of magnitude faster than any real melt's, and the glass has no hydrogen or pores, so a deposited film may be denser or lighter. This composition may crystallise or unmix when it is really melted. In tests r²SCAN-D3 lowered the potential's resting cells by 20 to 75 meV/atom, so the potential's structures are approximate.", "check_against_measurements": "None of these values has been checked against measurements.", "atoms_in_the_cell": {"Ge": 18, "Se": 17, "Si": 10, "Te": 33}, "shows_crystalline_order": false, "formation_energy_ev_per_atom": -0.081, "r2scan_gap_ev": 0.753, "r2scan_gap_without_tail_states_ev": 1.268, "hse06_gap_ev": 1.093, "hse06_gap_without_tail_states_ev": 1.663, "relaxation": {"converged": true, "steps": 14, "energy_change_ev": -1.783, "largest_force_left_ev_per_angstrom": 0.057}, "structure_from_the_learned_potential": {"cubic_cell_side_angstrom": 13.788, "positions_angstrom": {"Ge": [[0.888, 8.544, 7.154], [9.935, 1.763, 10.514], [1.408, 0.906, 11.291], [3.58, 9.121, 9.313], [2.392, 10.208, 0.571], [3.973, 11.872, 1.564], [9.993, 7.785, 7.853], [9.789, 6.724, 3.418], [1.033, 1.833, 7.666], [3.674, 3.539, 10.851], [12.242, 5.365, 6.409], [5.961, 7.109, 7.355], [7.233, 0.058, 8.522], [13.108, 10.335, 1.9], [7.579, 10.655, 1.407], [4.555, 3.786, 3.447], [2.408, 1.893, 0.696], [13.252, 8.192, 12.074]], "Se": [[10.273, 2.684, 8.311], [0.82, 6.627, 13.44], [6.668, 1.314, 6.524], [12.954, 0.251, 8.22], [9.179, 3.179, 3.922], [12.162, 10.408, 9.206], [12.469, 5.724, 8.8], [9.544, 1.602, 0.802], [7.039, 8.318, 0.977], [5.915, 8.069, 9.823], [8.864, 10.22, 10.683], [4.229, 5.201, 12.505], [9.768, 11.243, 0.622], [3.382, 3.158, 5.496], [10.816, 3.692, 11.639], [7.705, 4.886, 0.706], [10.172, 9.068, 3.727]], "Si": [[7.612, 6.538, 2.31], [10.616, 4.569, 9.544], [10.326, 11.737, 9.718], [4.7, 2.295, 7.152], [10.853, 9.509, 1.606], [2.686, 6.843, 12.191], [10.556, 1.682, 2.849], [8.078, 2.979, 1.925], [13.763, 11.949, 8.534], [7.201, 9.898, 9.138]], "Te": [[3.957, 1.262, 12.288], [7.279, 11.647, 3.798], [13.777, 6.995, 5.14], [6.006, 12.176, 13.756], [12.7, 2.891, 5.661], [11.715, 5.819, 1.878], [10.861, 7.606, 13.689], [7.39, 1.357, 10.802], [1.123, 3.345, 10.032], [5.271, 4.1, 8.817], [3.32, 0.418, 8.13], [2.512, 4.256, 1.879], [5.893, 1.806, 2.356], [1.441, 8.978, 2.652], [9.661, 5.806, 5.939], [1.722, 11.983, 10.34], [9.456, 12.788, 7.624], [7.789, 9.197, 6.777], [13.157, 12.737, 2.981], [3.962, 8.964, 12.696], [12.918, 2.659, 2.857], [10.609, 13.182, 3.943], [2.736, 0.131, 2.635], [5.788, 6.095, 4.009], [0.041, 1.443, 13.493], [3.668, 8.508, 6.632], [2.047, 6.889, 9.772], [8.716, 6.209, 9.641], [0.794, 11.119, 6.312], [11.127, 13.414, 11.431], [4.757, 10.631, 3.763], [0.061, 10.79, 13.162], [5.609, 11.835, 9.073]]}}, "structure_relaxed_by_dft": {"cubic_cell_side_angstrom": 13.788, "positions_angstrom": {"Ge": [[0.981, 8.43, 7.017], [10.145, 1.838, 10.634], [0.884, 0.896, 11.265], [3.461, 9.399, 9.724], [2.143, 10.071, 0.359], [3.695, 11.741, 1.326], [10.142, 7.902, 7.983], [9.793, 6.813, 3.465], [1.288, 1.689, 7.336], [3.346, 3.424, 10.54], [12.31, 5.391, 6.263], [5.991, 7.386, 7.867], [7.387, 0.044, 8.748], [12.894, 10.619, 1.608], [7.282, 10.49, 1.638], [4.926, 3.45, 3.375], [2.51, 2.045, 0.479], [13.075, 7.993, 11.748]], "Se": [[10.391, 2.623, 8.388], [0.403, 6.437, 13.309], [6.921, 1.261, 6.714], [13.208, 0.139, 8.003], [9.227, 3.201, 3.928], [12.184, 10.46, 9.067], [12.52, 5.806, 8.63], [9.86, 1.8, 0.753], [6.681, 8.178, 1.245], [6.292, 8.268, 10.267], [9.171, 10.423, 10.921], [3.926, 5.115, 12.136], [9.386, 11.261, 0.787], [3.664, 2.627, 5.245], [11.009, 3.825, 11.646], [7.784, 4.948, 0.734], [10.191, 9.156, 3.836]], "Si": [[7.601, 6.451, 2.45], [10.721, 4.621, 9.497], [10.588, 11.873, 9.837], [4.829, 2.065, 7.145], [10.712, 9.658, 1.684], [2.318, 6.722, 12.157], [10.735, 1.807, 2.89], [8.249, 2.997, 1.862], [0.14, 11.795, 8.212], [7.421, 10.05, 9.446]], "Te": [[3.75, 1.223, 12.025], [6.637, 11.428, 3.955], [0.304, 6.701, 4.986], [5.848, 11.834, 13.679], [12.416, 2.823, 5.823], [11.626, 5.849, 1.899], [10.547, 7.694, 0.11], [7.619, 1.338, 11.009], [0.883, 3.217, 9.718], [5.119, 4.017, 8.761], [3.452, 0.294, 8.236], [2.973, 4.222, 1.865], [6.214, 1.559, 2.115], [1.014, 9.027, 2.449], [9.707, 5.993, 5.974], [1.843, 11.606, 10.047], [9.616, 12.931, 7.791], [7.917, 9.308, 7.082], [13.154, 12.961, 2.727], [3.846, 8.524, 13.025], [13.089, 2.817, 3.114], [10.715, 13.346, 4.013], [2.756, 0.15, 2.29], [6.119, 5.584, 4.328], [0.118, 2.447, 13.454], [3.747, 8.961, 7.032], [1.491, 7.435, 9.917], [8.836, 6.221, 9.671], [0.631, 10.887, 5.939], [11.545, 13.591, 11.505], [4.068, 10.532, 3.643], [13.708, 10.752, 12.84], [5.732, 11.908, 9.362]]}}, "run_times": ["a learned potential's quench at 0.5 K/ps in LAMMPS, 4 melts to a run, 4 runs (400 atoms): 7,112 to 7,381 s each on 4 vCPUs (AMD EPYC).", "a learned potential's quench of 6 small cells in LAMMPS (78 atoms): 236 s on 4 vCPUs (AMD EPYC).", "r²SCAN-D3 relaxation, 6 runs (78 to 79 atoms): 113 to 259 s each on 16 vCPUs (AMD EPYC, Intel Xeon).", "r²SCAN-D3 single point, 6 runs (78 to 79 atoms): 10 to 17 s each on 16 vCPUs (AMD EPYC, Intel Xeon).", "HSE06 single point, 6 runs (78 to 79 atoms): 30 to 50 s each on 16 vCPUs (AMD EPYC)."]}